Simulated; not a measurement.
{"reaction": "Ir(EtCp)(CO)2 + AlCl3 → IrCl(CO)2 + Al(EtCp)Cl2", "what": "Exchange of ligands in the gas: EtCp on Ir changes places with Cl on the Al of AlCl3.", "abbreviations": {"EtCp": "ethylcyclopentadienyl, C7H9"}, "about": "One reaction of two uncharged molecules in the gas. The first is a precursor for atomic layer or chemical vapour deposition, a fragment of one or the product of its earlier exchanges, and the other a co-reactant, etchant, by-product or radical that it may meet. Such reactions run where doses overlap, and are only analogues of those on a surface. The reaction was listed by rule, so the same pair may react faster in another way, and its molecules may never have been made. Each is taken as a monomer, though some, such as BH3 and many of Al's, dimerise. Formulas show which atoms are joined, and no multiple bonds.", "method": {"program": "PySCF 2.15.1, in Gaussian basis sets with density fitting. Elements beyond Kr have scalar-relativistic core potentials, and lighter ones no relativity.", "search": "The learned potential OrbMol-v2 searched each molecule's shapes, conformers and spins. It sought the path from random guesses with the bonds half made, and by drawing the free molecules together, and followed each saddle down on both sides. Isomers of one complex are taken to interconvert freely.", "structures": "The lowest few forms of each molecule and the lowest path's saddles were relaxed in ωB97X-D3(BJ), in def2-TZVP with def2-SVP on C and H. So were that path's intermediates, and the reactants' complex and the deepest one where the potential binds them by over 34 kJ/mol, in one whole spin. That functional also gave the harmonic vibrations (by finite differences), the dipoles, the Mayer bond orders and the Hirshfeld charges, whose free atoms are spherical, spin-restricted Hartree–Fock ones.", "energies": "Single points on those structures in def2-TZVPD, with no counterpoise correction. ωB97M-V is the main method, and each molecule has the spin that is lowest in it. Open shells are unrestricted, and so is a singlet saddle, pair's complex or molecule with a partly filled d shell, where ωB97X-D3(BJ) finds that lower. Those states were tested for stability only in that functional, from which the others start. The d⁰ molecules of Cr, Ru and Os were tested too, unless a doubt says otherwise, but are taken as open shells only where all four functionals prefer that by 8 kJ/mol or more, since exact exchange favours it. Other singlet molecules are restricted and untested. r²SCAN has no exact exchange, and usually puts barriers too low. Spin–orbit coupling is left out, but for the levels of free O, OH and halogen atoms, which are from separate first-order PBE0 runs in our DFT code.", "thermal_terms": "Ideal gases at 1 bar, of rigid rotors with unscaled harmonic vibrations, each in one conformer. The entropy of modes under about 100 cm⁻¹ is damped by Grimme's formula. All the methods share these terms.", "rates": "Transition-state theory from the free reactants over each saddle, with Eckart's tunnelling. That is in series with their meeting, as hard spheres 5 Å across, and with the products' parting, by detailed balance with such a meeting (or for a single product, with its falling apart at kT/h). They're forward rates, in the limit of high pressure, with any complex in a steady state. An error of 10 kJ/mol changes one eightfold at 300 °C. The shared entropies' error can be tenfold too, and isn't in the spread."}, "known_errors": ["Against measurements on small molecules, ωB97M-V missed three of our five marks. Its reaction enthalpies are off by 7 kJ/mol on average (8%) in 27 cases with no transition metal, which passed, and by 20 (24%) in 14 with one, which missed. Its 16 rates of abstraction are off threefold on average, which passed. Its 12 other rates are off twentyfold, and their changes between like cases by 106%, which missed. The worst are its only two of transition metals: Ti(NMe2)4 with NH3 is ten million times too slow, for no known reason, and Fe(CO)4 with H2, which changes spin, 20,000 times too fast. Its 20 activation energies are off by 7 kJ/mol (42%), which missed. In that order CCSD(T), which lacks that Ti case, is off by 6%, 16%, elevenfold, eightfold and 21%. Four more cases have no calculated rate. Nearly all the rates are of silanes and germanes, and none is of Mo, W, Ru, Rh or Ir, nor of an exchange between centres, a silylation, an addition to an oxo or a transfer of O.", "In 47 random cases with a rate, most of them small, a separate search from other random starts gave one over ten times higher in 1 (2%), by 300,000 times, and over ten times lower in 2.", "DFT refines only the potential's lowest saddle for a stage, unless that fails. "], "molecules": {"Ir(EtCp)(CO)2": {"spin": "singlet", "reacting_bonds": ["Ir–C 2.23 Å, order 0.39; summed over that group's 5 donor atoms, 1.79"], "charges_e": ["Ir +0.04"], "dipole_D": 3.84, "symmetry_number": 1}, "AlCl3": {"spin": "singlet", "reacting_bonds": ["Al–Cl 2.07 Å, order 1.27"], "charges_e": ["Al +0.54"], "dipole_D": 0.0, "symmetry_number": 6}, "IrCl(CO)2": {"spin": "singlet", "reacting_bonds": ["Ir–Cl 2.23 Å, order 0.98"], "charges_e": ["Ir +0.11"], "dipole_D": 1.59, "symmetry_number": 2}, "Al(EtCp)Cl2": {"spin": "singlet", "reacting_bonds": ["Al–C 2.18 Å, order 0.49; summed over that group's 5 donor atoms, 2.16"], "charges_e": ["Al +0.45"], "dipole_D": 4.37, "symmetry_number": 1}}, "reaction_enthalpy_at_298_K_kJ_mol": {"ωB97M-V": 153.4, "PW6B95-D3(BJ)": 136.8, "PBE0-D3(BJ)": 139.5, "r²SCAN-D4": 133.3, "range": "20.1 kJ/mol, 14% of their mean size", "signs": "agree"}, "of_which_zero_point_kJ_mol": -0.5, "reaction_entropy_at_298_K_J_mol_K": 19.0, "ωB97M-V_reaction_free_energy_at_1_bar_kJ_mol": {"100 °C": 146.3, "200 °C": 144.4, "300 °C": 142.6, "400 °C": 140.7}, "paths": [{"whole_spin": "singlet", "tries": 88, "path": "The lowest found. A lower one may exist.", "stages": [{"saddle_between": "the reactants' complex and an intermediate with both the old and the new bonds, by descents on the potential, whose saddle is like this one", "imaginary_mode_cm-1": "72i", "enthalpy_over_the_free_reactants_at_298_K_kJ_mol": {"ωB97M-V": 32.4, "PW6B95-D3(BJ)": 27.0, "PBE0-D3(BJ)": 30.4, "r²SCAN-D4": 33.7, "range": "6.7 kJ/mol, 22% of their mean size", "signs": "agree"}, "of_which_zero_point_kJ_mol": 2.0, "entropy_at_298_K_J_mol_K": -200.5, "parting": ["Ir–C 2.18 Å, order 0.49; summed over that group's 5 donor atoms, 1.93", "Al–Cl 2.17 Å, order 0.98"], "forming": ["Ir–Cl 3.00 Å, order 0.12", "Al–C 2.06 Å, order 0.68"], "charge_on_the_first_reactants_atoms_e": 0.41, "structure_Å": "Ir 0.00 0.00 0.00; C -0.23 -4.44 2.20; H -0.11 -5.18 3.01; H 0.52 -4.67 1.43; H -1.23 -4.60 1.76; C -0.07 -3.03 2.75; H 0.94 -2.92 3.19; H -0.79 -2.86 3.56; C -0.23 -1.91 1.68; C 0.16 -0.56 2.19; H -0.37 -0.02 2.98; C 1.42 -0.16 1.69; H 2.00 0.71 2.00; C 1.78 -1.08 0.64; H 2.70 -1.04 0.05; C 0.72 -2.01 0.52; H 0.71 -2.83 -0.19; C -0.56 1.84 -0.02; O -0.83 2.95 -0.01; C -0.11 -0.15 -1.89; O -0.14 -0.28 -3.02; Al -2.18 -2.00 0.99; Cl -2.13 -3.12 -0.83; Cl -2.94 -0.01 0.59; Cl -3.42 -2.85 2.49"}, {"saddle_between": "an intermediate with both the old and the new bonds and the products' complex, by descents in DFT", "imaginary_mode_cm-1": "57i", "enthalpy_over_the_free_reactants_at_298_K_kJ_mol": {"ωB97M-V": 26.4, "PW6B95-D3(BJ)": 19.9, "PBE0-D3(BJ)": 17.8, "r²SCAN-D4": 17.3, "range": "9.1 kJ/mol, 45% of their mean size", "signs": "agree"}, "of_which_zero_point_kJ_mol": 0.6, "entropy_at_298_K_J_mol_K": -195.5, "parting": ["Ir–C 2.56 Å, order 0.26; summed over that group's 5 donor atoms, 0.37", "Al–Cl 2.23 Å, order 0.80"], "forming": ["Ir–Cl 2.45 Å, order 0.40", "Al–C 2.00 Å, order 0.80; summed over that group's 5 donor atoms, 1.06"], "other_bonds_between_the_two": ["Ir–Cl 2.62 Å, order 0.23"], "charge_on_the_first_reactants_atoms_e": 0.06, "structure_Å": "Ir 0.00 0.00 0.00; C -4.57 -3.30 1.34; H -5.25 -4.08 1.71; H -3.76 -3.18 2.07; H -5.13 -2.35 1.30; C -4.02 -3.67 -0.04; H -3.47 -4.62 0.02; H -4.86 -3.85 -0.73; C -3.13 -2.62 -0.65; C -3.45 -1.31 -0.93; H -4.41 -0.83 -0.72; C -2.33 -0.67 -1.54; H -2.34 0.33 -1.98; C -1.26 -1.56 -1.59; H -0.37 -1.46 -2.22; C -1.71 -2.82 -0.98; H -1.38 -3.79 -1.40; C -0.92 1.58 -0.17; O -1.51 2.56 -0.25; C 1.59 0.92 -0.11; O 2.60 1.46 -0.20; Al -0.84 -2.77 0.81; Cl -1.53 -1.01 1.87; Cl -0.86 -4.54 1.93; Cl 1.23 -2.09 0.39"}], "lowest_complexes_found": [{"what": "the reactants' complex", "enthalpy_over_the_free_reactants_at_298_K_kJ_mol": {"ωB97M-V": -139.0, "PW6B95-D3(BJ)": -133.8, "PBE0-D3(BJ)": -135.4, "r²SCAN-D4": -125.8, "range": "13.2 kJ/mol, 10% of their mean size", "signs": "agree"}, "entropy_at_298_K_J_mol_K": -187.8, "parting": ["Ir–C 2.22 Å, order 0.44; summed over that group's 5 donor atoms, 1.90", "Al–Cl 2.13 Å, order 1.08"], "forming": ["Ir–Cl 3.71 Å, order 0.00", "Al–C 3.15 Å, order 0.07"], "other_bonds_between_the_two": ["Ir–Al 2.53 Å, order 0.57"], "charge_on_the_first_reactants_atoms_e": 0.49}, {"what": "an intermediate with both the old and the new bonds", "enthalpy_over_the_free_reactants_at_298_K_kJ_mol": {"ωB97M-V": -18.1, "PW6B95-D3(BJ)": -22.0, "PBE0-D3(BJ)": -26.8, "r²SCAN-D4": -27.4, "range": "9.3 kJ/mol, 39% of their mean size", "signs": "agree"}, "entropy_at_298_K_J_mol_K": -179.0, "parting": ["Ir–C 2.39 Å, order 0.35; summed over that group's 5 donor atoms, 0.74", "Al–Cl 2.23 Å, order 0.76"], "forming": ["Ir–Cl 2.41 Å, order 0.42", "Al–C 2.02 Å, order 0.72; summed over that group's 5 donor atoms, 0.95"], "charge_on_the_first_reactants_atoms_e": 0.18}]}], "rates": {"°C": [100, 200, 300, 400], "log10_rate_constant_cm3_per_molecule_and_s": {"ωB97M-V": [-30.2, -25.6, -22.6, -20.5], "PW6B95-D3(BJ)": [-27.8, -23.7, -21.1, -19.3], "PBE0-D3(BJ)": [-28.2, -24.0, -21.3, -19.5], "r²SCAN-D4": [-27.4, -23.4, -20.8, -19.4], "range": [2.8, 2.2, 1.8, 1.2]}, "ωB97M-V_log10_chance_per_collision": [-20.5, -16.0, -13.0, -11.0], "ωB97M-V_limited_at_300_°C_by": "the products' parting, so this is only a ceiling, and the need to line up can make the real rate far lower", "ωB97M-V_tunnelling_factor_at_the_highest_saddle": [1.0, 1.0, 1.0, 1.0]}, "doubts": ["Some of these results are doubtful; see the notes after them."], "notes_on_the_results": {"doubts": ["At 100 °C and 1 bar a complex's free energy in ωB97M-V is 68 kJ/mol under both the free reactants' and the products'. So once collisions have cooled it the pair can be held there, and the products may come far more slowly than this rate, which counts only free reactants."]}, "run_times": ["search over shapes, conformers and spins, with the learned potential OrbMol-v2, 4 runs (4 to 21 atoms): 13 to 194 s each on 4 vCPUs (AMD EPYC, Intel Xeon).", "ωB97X-D3(BJ) relaxations and vibrations, and single points in four functionals, in PySCF, 2 runs (19 to 21 atoms): 1,912 to 3,504 s each on 8 vCPUs (AMD EPYC).", "ωB97X-D3(BJ) relaxations and vibrations, and single points in four functionals, in PySCF (4 atoms): 68 s on 4 vCPUs (AMD EPYC).", "ωB97X-D3(BJ) relaxations and vibrations, and single points in four functionals, in PySCF (6 atoms): 1,696 s on 16 vCPUs (AMD EPYC).", "search for a reaction's path, with the learned potential OrbMol-v2 (25 atoms): 1,627 s on 16 vCPUs (AMD EPYC).", "ωB97X-D3(BJ) saddle search and vibrations, and single points in four functionals, in PySCF, 2 runs (25 atoms): 8,218 to 13,981 s each on 16 vCPUs (AMD EPYC, Intel Xeon).", "ωB97X-D3(BJ) relaxation of a complex, its vibrations, and single points in four functionals, in PySCF, 2 runs (25 atoms): 6,823 to 7,903 s each on 16 vCPUs (AMD EPYC)."]}